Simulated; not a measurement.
{"subject": "a clean grain boundary", "material": "TiSi2 (C54)", "boundary": "(211) twin boundary", "method": "Plane-wave PAW DFT in our DFT code, at 0 K, without vibrations or spin–orbit coupling. The cell is a periodic bicrystal of 138 atoms, with two equivalent boundaries about 13 Å apart. r²SCAN relaxed its atoms (to 0.01 eV/Å, from a shaken start in place of the program's test for saddles) and its third vector, with the other two held at r²SCAN's bulk lattice. The boundary's energy is the bicrystal's excess over the perfect crystal, on the same k-points in the plane. The work of separation is the energy to part one boundary into two faces in the same repeat, so it has no plastic work and no larger reconstruction. The faces are as the cut leaves them, and may keep part of the boundary. r²SCAN relaxed the faces on a coarser mesh, and their energy is on the bicrystal's. The values in PBEsol and RPBE are single points on r²SCAN's structures, scaled evenly to each method's own bulk volume. The bicrystal's mesh has 48 k-points, a Gaussian smearing of 0.15 eV is extrapolated to none, and the smooth cutoff's middle is 450 eV in r²SCAN, 450 eV in PBEsol and 450 eV in RPBE. The search for lower electronic states was on for these energies.", "search": "Potentials only proposed the structures. 4,164 trials, many with annealing, varied the grains' slide and the boundary's number of atoms, in one coincidence cell alone, at the crystal's own composition. Most ran on the learned potential NEP89, and the learned potential PET-MAD ranked the best. The first two searches, which were independent, ended on the same energy. r²SCAN relaxed 4 candidates, and this is the lowest that ended soundly, or the simplest within 0.003 J/m² plus 0.7% of it. The cut is the weakest that the potential found among 118 flat and wavy ones, with the two weakest compared in r²SCAN.", "lab_check": "Our energies of conducting compounds' boundaries have no lab check, as we found no usable measurement.", "our_tests": "These are of samples from all our crystals. Of 62 boundaries searched again, about three times as long and from other seeds, 4 fell by 3 to 5% in energy and no other by over 1%. In 30, grains 1.7 times as thick changed the energy by 1.3% on average (at most 6.5%), and the excess volume by 0.03 Å (10% of its mean). Relaxing 13 again, with no symmetry and the program's own tolerances and test for saddles, left 12 within 0.5%, while one grain of the other transformed. On six, VASP's r²SCAN was within 3% of our DFT code's in the work of separation, and in the energy within 4%, or 0.003 J/m² for a twin of 0.02.", "doubts": ["Its work of separation is an upper bound, as a larger repeat or a further search may find a weaker cut."], "geometry": {"relation": "The upper grain is the lower one turned by 180° about the boundary's normal.", "disorientation_deg": 44, "lower_grain's_directions": {"x": "[01-1]"}, "r²SCAN_lattice_constants_A": [4.779, 8.228, 8.521], "space_group": "Fddd", "in_series": ["twins by 180° about the boundary's normal"]}, "boundary_energy_J_m2": {"r²SCAN": 1.61, "PBEsol": 1.681, "RPBE": 1.505}, "work_of_separation_J_m2": {"r²SCAN": 2.35, "PBEsol": 2.75, "RPBE": 1.98}, "agreement": "The methods agree on the sign of the boundary's energy, and span 11% of r²SCAN's value. The methods agree on the sign of the work of separation, and span 33% of r²SCAN's value.", "r²SCAN_form": {"about": "A bond joins unlike atoms within 3.47 Å, so any between like atoms go uncounted. An atom is disturbed if its nearest shells, of twelve or more atoms, lie, as a root mean square, over a tenth of the shortest bond from their places in either grain. A hole's radius is the distance from its middle to the nearest nucleus. Counts are for one boundary.", "excess_volume_A3_per_A2": 0.12, "repeat_in_coincidence_cells": 1, "repeat's_area_A2": 75.6, "the_boundary's_plane_is": "no mirror or glide plane", "disturbed_atoms_per_nm2": 43.6, "net_bonds_missing_per_nm2": 2.6, "bonds_cut_in_separation_per_nm2": 25.1, "shortest_distances_A": {"bicrystal": {"Si–Si": 2.34, "Si–Ti": 2.47, "Ti–Ti": 2.85}, "bulk": {"Si–Si": 2.52, "Si–Ti": 2.55, "Ti–Ti": 3.19}}, "roomiest_hole's_radius_A": {"bicrystal": 2.07, "bulk": 1.74}}, "r²SCAN_sites": {"about": "The 12 most disturbed of the boundary's unlike sites, and then the bulk's.", "columns": ["element", "height_over_the_boundary_A", "in_each_repeat", "bonds", "shortest_bond_A", "mean_bond_A", "voronoi_volume_A3", "bader_charge_e"], "rows": [["Si", 0.77, 1, 6, 2.51, 2.81, 13.8, -0.62], ["Si", -0.3, 1, 5, 2.5, 2.87, 14.2, -0.33], ["Si", -1.58, 1, 6, 2.5, 2.73, 13.2, -0.78], ["Si", 0.87, 1, 6, 2.58, 2.81, 17.0, -0.77], ["Si", 0.85, 1, 4, 2.54, 2.64, 13.6, -0.51], ["Si", -0.41, 1, 6, 2.54, 2.8, 13.7, -0.66], ["Si", 1.19, 1, 5, 2.53, 2.82, 14.7, -0.55], ["Ti", -0.1, 1, 10, 2.5, 2.74, 15.1, 1.21], ["Si", 0.74, 1, 4, 2.52, 2.66, 14.9, -0.65], ["Si", -1.18, 1, 5, 2.5, 2.66, 13.3, -0.72], ["Ti", 1.0, 1, 9, 2.53, 2.68, 15.3, 1.24], ["Ti", -0.69, 1, 10, 2.47, 2.71, 14.6, 1.22], ["Ti", "bulk", null, 10, 2.55, 2.67, 14.0, 1.25], ["Si", "bulk", null, 5, 2.55, 2.67, 13.9, -0.62]]}, "r²SCAN_other_forms": [{"repeat_in_coincidence_cells": 1, "boundary_energy_J_m2": 1.642, "excess_volume_A3_per_A2": 0.21}, {"repeat_in_coincidence_cells": 1, "boundary_energy_J_m2": 1.663, "excess_volume_A3_per_A2": 0.31}], "r²SCAN_structure": {"about": "The relaxed bicrystal, in Cartesian Å. One boundary lies at z = 12.86, and the other at about 0.", "cell": [[5.923, 0.0, 0.0], [-0.415, 12.766, 0.0], [0.0, 0.0, 25.724]], "atoms": ["Si 5.23 7.23 0.55", "Si 0.35 11.22 0.74", "Si 0.25 3.52 0.77", "Ti 1.29 8.89 0.84", "Si 0.40 1.04 0.85", "Si 2.70 3.47 0.87", "Ti 1.36 5.83 1.00", "Si 2.72 0.88 1.19", "Si 3.16 10.77 1.86", "Si 3.25 7.73 1.99", "Ti 4.35 5.40 2.17", "Ti 4.55 2.28 2.24", "Si 5.22 9.51 2.47", "Si 5.02 12.70 2.76", "Si 0.37 7.27 2.93", "Si 0.45 4.19 3.11", "Ti 1.47 1.81 3.24", "Ti 1.18 11.40 3.27", "Si 2.33 5.86 3.66", "Si 2.15 9.08 3.70", "Si 3.41 3.66 4.04", "Si 3.46 0.48 4.05", "Ti 4.11 10.91 4.36", "Ti 4.23 7.77 4.41", "Si 5.37 2.24 4.77", "Si 5.23 5.47 4.80", "Si 0.22 9.62 5.17", "Si 0.57 0.03 5.17", "Ti 1.25 7.30 5.50", "Ti 1.38 4.14 5.53", "Si 2.40 1.82 5.84", "Si 2.10 11.38 5.86", "Si 3.18 9.16 6.26", "Si 3.30 5.98 6.27", "Ti 4.30 3.67 6.61", "Ti 4.43 0.49 6.62", "Si 5.06 10.96 6.97", "Si 5.14 7.77 6.97", "Si 0.46 2.32 7.29", "Si 0.32 5.56 7.38", "Ti 1.47 0.02 7.71", "Ti 1.17 9.64 7.75", "Si 2.21 7.31 8.05", "Si 2.24 4.13 8.09", "Si 3.12 11.47 8.43", "Si 3.35 1.91 8.45", "Ti 4.12 9.17 8.85", "Ti 4.21 5.99 8.91", "Si 5.23 3.60 8.97", "Si 5.32 0.50 9.15", "Si 0.29 7.85 9.52", "Si 0.12 11.12 9.60", "Ti 1.29 2.35 9.93", "Ti 1.22 5.53 10.01", "Si 2.43 0.05 10.17", "Si 2.13 9.71 10.36", "Si 3.01 7.46 10.59", "Si 3.10 4.04 10.76", "Ti 4.35 1.88 11.07", "Si 5.22 9.34 11.17", "Ti 4.01 11.60 11.23", "Si 5.47 4.12 11.28", "Si 5.06 6.50 11.37", "Si 0.47 0.57 11.68", "Ti 1.10 11.04 12.17", "Ti 1.12 7.90 12.23", "Si 2.47 5.65 12.45", "Si 2.64 0.83 12.57", "Ti 1.32 3.16 12.76", "Si 0.28 5.53 13.41", "Si 5.16 1.54 13.60", "Si 5.26 9.25 13.63", "Ti 4.21 3.88 13.70", "Si 5.11 11.72 13.71", "Si 2.80 9.29 13.74", "Ti 4.14 6.94 13.86", "Si 2.79 11.89 14.06", "Si 2.35 2.00 14.73", "Si 2.26 5.04 14.85", "Ti 1.16 7.36 15.03", "Ti 0.96 10.48 15.10", "Si 0.29 3.26 15.33", "Si 0.49 0.06 15.62", "Si 5.13 5.50 15.80", "Si 5.06 8.58 15.97", "Ti 4.04 10.95 16.10", "Ti 4.32 1.37 16.13", "Si 3.18 6.91 16.52", "Si 3.36 3.68 16.56", "Si 2.10 9.11 16.90", "Si 2.05 12.28 16.91", "Ti 1.40 1.86 17.22", "Ti 1.27 4.99 17.28", "Si 0.14 10.53 17.64", "Si 0.28 7.30 17.67", "Si 4.94 12.74 18.03", "Si 5.29 3.15 18.03", "Ti 4.25 5.47 18.36", "Ti 4.13 8.63 18.39", "Si 3.10 10.94 18.70", "Si 3.41 1.38 18.73", "Si 2.33 3.61 19.13", "Si 2.21 6.78 19.14", "Ti 1.21 9.10 19.47", "Ti 1.08 12.28 19.48", "Si 0.45 1.81 19.83", "Si 0.37 4.99 19.83", "Si 5.05 10.45 20.16", "Si 5.19 7.20 20.24", "Ti 4.04 12.74 20.57", "Ti 4.34 3.12 20.61", "Si 3.30 5.45 20.91", "Si 3.27 8.63 20.96", "Si 2.39 1.30 21.29", "Si 2.16 10.86 21.31", "Ti 1.39 3.59 21.71", "Ti 1.30 6.78 21.77", "Si 0.27 9.17 21.83", "Si 0.19 12.26 22.02", "Si 5.22 4.92 22.39", "Si 5.39 1.65 22.46", "Ti 4.21 10.42 22.79", "Ti 4.28 7.23 22.87", "Si 3.08 12.72 23.03", "Si 3.38 3.05 23.22", "Si 2.50 5.31 23.46", "Si 2.41 8.73 23.62", "Ti 1.16 10.88 23.93", "Si 0.29 3.42 24.03", "Ti 1.50 1.17 24.09", "Si 0.04 8.65 24.14", "Si 0.45 6.27 24.23", "Si 5.04 12.20 24.54", "Ti 4.41 1.72 25.04", "Ti 4.39 4.86 25.10", "Si 3.04 7.11 25.31", "Si 2.87 11.93 25.43", "Ti 4.19 9.61 25.63"]}, "notes_on_the_results": {"doubts": ["In r²SCAN and RPBE the cleaved cell is spin-polarised."]}, "run_times": ["search for the boundary's low forms, on the learned potential NEP89 (in LAMMPS) and the learned potential PET-MAD, 4 runs: 1,331 to 1,871 s each on 16 vCPUs (AMD EPYC, Intel Xeon).", "r²SCAN relaxation of the bulk, in our DFT code (6 atoms): 95 s on 16 vCPUs (AMD EPYC).", "r²SCAN relaxation of one form of the boundary, with single points of it and of the perfect crystal, in our DFT code, 4 runs (138 to 144 atoms): 225 to 460 s each on 32 vCPUs (AMD EPYC, Intel Xeon).", "r²SCAN single points of the bicrystal and the perfect crystal, in our DFT code, 3 runs (138 atoms): 380 to 1,741 s each on 32 vCPUs (AMD EPYC, Intel Xeon).", "search for the weakest cut, on the learned potential PET-MAD (138 atoms): 111 s on 16 vCPUs (AMD EPYC).", "r²SCAN relaxation and single point of the cleaved cell, in our DFT code, 2 runs (138 atoms): 1,231 to 2,743 s each on 32 vCPUs (AMD EPYC, Intel Xeon).", "PBEsol relaxation of the bulk, in our DFT code (6 atoms): 78 s on 16 vCPUs (AMD EPYC).", "PBEsol single points of the bicrystal and the perfect crystal, in our DFT code (138 atoms): 439 s on 32 vCPUs (Intel Xeon).", "PBEsol single point of the cleaved cell, in our DFT code (138 atoms): 490 s on 32 vCPUs (AMD EPYC).", "RPBE relaxation of the bulk, in our DFT code (6 atoms): 65 s on 16 vCPUs (AMD EPYC).", "RPBE single points of the bicrystal and the perfect crystal, in our DFT code (138 atoms): 289 s on 32 vCPUs (AMD EPYC).", "RPBE single point of the cleaved cell, in our DFT code (138 atoms): 298 s on 32 vCPUs (AMD EPYC)."]}